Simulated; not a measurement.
{"formula": "Fr2NaSbF6", "space_group": "Fm-3m", "property": "effective masses", "method": {"name": "r²SCAN without spin–orbit coupling or phonons, as the bare bands' conductivity masses, averaged over each edge's carriers at 300 K", "program": "The DFT code and BoltzTraP2 26.3.1"}, "notes": ["The distance to the next band is the least at one k-point, among the states within 0.1 eV of the edge.", "Spin–orbit coupling on its heavy atoms can change the masses markedly.", "Coordinates of k are in the reciprocal axes of the conventional cell.", "The remaining notes are on the crystal's structure and ground state.", "Nearly all the compounds of Fr from which the hull is built are copies of like elements' compounds, so a missing competing phase is likelier than usual.", "The gap of a halide in r²SCAN is typically 25 to 35% too narrow, by our tests.", "With spin–orbit coupling a gap in r²SCAN is usually too narrow, so it needn't be nearer the real one than the gap without."], "caution": "Some of these results are doubtful; see the notes after them.", "values": {"electron_mass_mₑ": 3.7, "electron_density_of_states_mass_mₑ": 10, "effective_density_of_conduction_states_at_300_K_per_cm3": 8.4e+20, "conduction_bottom_at": "near k = (0.29, 0, 0)", "distance_to_the_next_conduction_band_eV": 0.0, "hole_mass_mₑ": 6.0, "hole_density_of_states_mass_mₑ": 16, "effective_density_of_valence_states_at_300_K_per_cm3": 1.7e+21, "valence_top_at": "W", "distance_to_the_next_valence_band_eV": 2.69}, "structure": {"cell": {"a": 9.188}, "sites": [["Fr", "8c", 0.25, 0.25, 0.25], ["Na", "4a", 0, 0, 0], ["Sb", "4b", 0.5, 0.5, 0.5], ["F", "24e", 0.2587, 0, 0]], "relaxed_in": "r²SCAN", "starting_structure": "a guess, made by putting other elements into another crystal's structure, with its cell estimated from like compounds, by learned potentials and a fit to DFT's volumes"}, "ground_state": {"method": "r²SCAN", "program": "dft", "energy_above_hull_meV_per_atom": 68, "magnetic_order": "none"}, "notes_on_the_results": {"notes": ["With spin–orbit coupling the conduction bottom is at Γ, so the electrons' masses may differ from these."], "on_the_method": {"known_error": "We have no test on bands as narrow as its electrons' and holes', whose masses depend strongly on the functional, and whose real carriers often hop as small polarons."}}, "run_times": {"this_property": ["r²SCAN single point with band energies, 2 runs (10 atoms, 4×4×4 k-mesh): 14 s (bands at 20 k-points) and 28 s (bands at 50 k-points) on 4 vCPUs (Intel Xeon).", "r²SCAN single point with band energies, 3 runs (10 atoms, 4×4×4 k-mesh): from 7 s to 19 s (both of those: bands at 320 k-points) on 16 vCPUs, summing to 37 s.", "BoltzTraP2, band interpolation and Boltzmann transport (10 atoms, 4 bands, 154 irreducible k-points): 4 s on 4 vCPUs (AMD EPYC).", "Together these used 13 vCPU-minutes."]}}